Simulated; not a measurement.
{"material": "Pmc2₁ AlInN₂(010) [wurtzite (10-10)] on P2₁/m V₂O₅(001)", "family": "junctions of semiconductors and insulators", "design": {"substrate": "V2O5", "film": "AlInN2", "fit": 1}, "method": "One abrupt interface between two stoichiometric slabs in vacuum, at 0 K, with the film strained to the substrate. Indices are on the axes of each space group's standard setting. Each crystal was relaxed beforehand in r²SCAN+rVV10 in VASP. The learned potential PET-MAD ranked its faces and endings, and with D3 chose the arrangement, and but for magnetic metals and some other magnets set the film's thinning and inner displacements and each slab's far face, which DFT holds as they are. r²SCAN+rVV10 in our DFT code (PAW, 480 eV, dipole correction) relaxed up to 6 Å on each side of the interface, and the same atoms of each slab alone, for up to three pairs of endings. The values are those of the pair with the highest work of separation less the cost of its two cuts, which is the potential's less what the bare slabs gain in DFT. Band edges are those of the unstrained bulk crystals in HSE06, plus any spin–orbit shift from r²SCAN in VASP, lined up by the atoms' potentials in each slab's middle, and followed to the interface along any field there.", "check_against_measurements": {"summary": "The valence offsets were compared with published measurements on 103 pairs, whatever face was measured, and the conduction offsets on 40, many of them derived from measured gaps. They were 0.91 and 0.93 eV off (root mean square). Half of the valence offsets were within 0.38 eV, but 19 missed by over 1 eV, and the worst by 3.9 eV. Sorted afterwards, those with a face that is said to be made neutral by a partly filled plane, or with a warning of a field, did no better than predicting no change, and those with a gap of over 6 eV were about 1.2 eV off. The work and the dipole are unchecked. About a fifth of the library was added after this comparison: most of its magnets, ordered alloys and semimetals, every crystal of over 24 atoms, and those with Pr, Nd or a noble gas.", "properties": {"valence offset": {"bar": "missed, with a mean error in a change of 0.92 eV, against a bar of 0.35 and 1.76 for predicting no change", "least_change_taken_as_resolved": "0.95 eV"}, "conduction offset": {"bar": "missed, with a mean error in a change of 0.70 eV, against a bar of 0.35 and 1.42 for predicting no change", "least_change_taken_as_resolved": "0.95 eV"}}}, "warnings": ["Under this face, AlInN₂'s ordered cell has planes with unlike shares of In and Al, where a random alloy's are alike. So its bare levels and the values belong to this ordering and ending, and needn't be the alloy's.", "AlInN₂ is a small ordered cell, which stands for a crystal whose mixed atoms are usually disordered. Its gap and band edges may differ from a random one's by a few tenths of an eV.", "Nothing tests how far the two crystals would react in time, or whether this interface could be grown. Other faces, endings or oxygen contents can give very different values."], "caution": "Some of these results are doubtful; see the notes after them.", "substrate": {"formula": "V2O5", "space_group": "P2_1/m", "lattice_lengths_A": [6.248, 3.549, 6.996], "face": "(001)", "cells_in_the_ending": 1, "outer_planes_before_relaxing": "O, VO at 1.5 Å, O₂ at 2.2 Å, V at 2.8 Å", "on_the_relaxed_bare_face": "each element's outermost atom lies at a depth of 0.0 Å for O and 1.5 Å for V", "hse06_gap_eV": 2.83, "r2scan_rvv10_gap_without_spin_orbit_coupling_eV": 1.75, "spin_orbit_coupling_included": false, "bare_ionisation_energy_eV": 9.77, "bare_electron_affinity_eV": 6.94}, "film": {"formula": "AlInN2", "space_group": "Pmc2_1", "lattice_lengths_A": [3.288, 5.762, 5.368], "face": "(010)", "cells_in_the_ending": 1, "outer_planes_before_relaxing": "InN, AlN at 1.0 Å, AlN at 2.7 Å", "on_the_relaxed_bare_face": "each element's outermost atom lies at a depth of 0.0 Å for N, 0.1 Å for In and 0.9 Å for Al", "note": "The lattice lengths are the unstrained crystal's, and the bare levels the strained film's.", "hse06_gap_eV": 2.51, "r2scan_rvv10_gap_without_spin_orbit_coupling_eV": 1.75, "spin_orbit_coupling_included": true, "bare_ionisation_energy_eV": 5.98, "bare_electron_affinity_eV": 3.47}, "fit": "4 cells of AlInN₂(010) on 3 of V₂O₅(001), with [100] along [100], in 66.5 Å² and 254 atoms; the film is strained by −0.8% and −5.0% in the plane and +2.2% along its normal", "values": {"valence_offset_eV": 1.71, "conduction_offset_eV": 1.39, "work_of_separation_J_per_m2": 0.65, "shortest_distance_across_A": 2.27, "interface_dipole_eV": -2.07, "alignment": "staggered (type II), with the lower conduction edge in V₂O₅ and the higher valence edge in AlInN₂"}, "standard_errors": {}, "definitions": {"valence_offset_eV": "The film's valence edge less the substrate's.", "conduction_offset_eV": "The film's conduction edge less the substrate's.", "work_of_separation_J_per_m2": "The energy to part the interface into two relaxed slabs, with the film still strained.", "shortest_distance_across_A": "The shortest distance between an atom of the substrate and one of the film.", "interface_dipole_eV": "How far joining raises the film's levels against the substrate's, from where a common vacuum level puts them."}, "search": ["the learned potential PET-MAD, with D3's dispersion, relaxed 32 placings, and has a work of separation of 0.76 J/m² for this one", "V₂O₅ ends, before relaxing and in one cell of its face, in O, VO at 1.5 Å, O₂ at 2.2 Å, V at 2.8 Å", "AlInN₂ ends, before relaxing and in one cell of its face, in InN, AlN at 1.0 Å, AlN at 2.7 Å", "AlInN₂'s indices are on its ordered cell's axes, and its (010) is the (10-10) face of its parent wurtzite"], "other_endings": [], "bonding": "shortest distance across 2.27 Å (In–O, the film's atom first); contacts within 1.17 times their covalent radii and 0.7 Å of both atoms' shortest: In–O 6.0 per nm² at 2.27–2.39 Å", "structure": {"cell_A": [[0.0, 6.248, 0.0], [-10.647, 0.0, 0.0], [0.0, 0.0, 57.6]], "symbols": "O O V O O V O O V O O V O O O O V O O V O O V O O V O O O O V O O V O O V O O V O O O O V O O V O O V O O V O O O O V O O V O O V O O V O O O O V O O V O O V O O V O O O O V O O V O O V O O V O O O O V O O V O O V O O V O O O O V O O V O O V O O V O O In N Al N N Al N In In N Al N N Al N In In N Al N N Al N In In N Al N N Al N In In N Al N N Al N In In N Al N N Al N In In N Al N N Al N In In N Al N N Al N In In N Al N N Al N In In N Al N N Al N In In N Al N N Al N In In N Al N N Al N In In N Al N N Al N In In N Al N N Al N In In N Al N N Al N In In N Al N N Al N In", "substrate_atoms": 126, "positions_from_the_learned_potential_A": [[-4.43, 1.88, 6.74], [-4.44, 5.88, 8.12], [-4.43, 1.48, 8.24], [-6.21, 1.51, 8.85], [-4.44, 3.38, 8.98], [-4.44, 4.91, 9.54], [-6.21, 5.21, 10.0], [-4.44, 0.82, 10.48], [-6.21, 1.13, 10.93], [-6.21, 2.66, 11.46], [-4.44, 4.53, 11.63], [-6.21, 4.57, 12.23], [-6.21, 0.15, 12.36], [-4.44, 1.95, 13.73], [-6.21, 4.15, 13.74], [-4.44, 5.95, 15.11], [-4.44, 1.55, 15.25], [-6.21, 1.56, 15.85], [-4.44, 3.43, 16.01], [-4.44, 4.97, 16.54], [-6.21, 5.29, 17.01], [-4.44, 0.85, 17.45], [-6.21, 1.16, 17.92], [-6.21, 2.71, 18.46], [-4.44, 4.58, 18.61], [-6.21, 4.58, 19.21], [-6.21, 0.19, 19.35], [-4.44, 1.99, 20.72], [-6.21, 4.18, 20.73], [-4.46, 6.03, 22.15], [-4.44, 1.66, 22.25], [-6.2, 1.65, 22.9], [-4.45, 3.52, 23.02], [-4.44, 5.06, 23.54], [-6.19, 5.31, 24.11], [-4.44, 0.94, 24.56], [-6.22, 1.3, 24.9], [-6.21, 2.79, 25.51], [-4.44, 4.68, 25.79], [-6.24, 4.79, 26.2], [-6.26, 0.29, 26.43], [-6.48, 4.28, 27.77], [-0.88, 1.88, 6.74], [-0.89, 5.88, 8.12], [-0.89, 1.48, 8.24], [-2.66, 1.51, 8.85], [-0.89, 3.38, 8.98], [-0.89, 4.91, 9.54], [-2.66, 5.21, 10.0], [-0.89, 0.82, 10.48], [-2.67, 1.13, 10.93], [-2.66, 2.66, 11.46], [-0.89, 4.53, 11.63], [-2.66, 4.57, 12.23], [-2.66, 0.15, 12.36], [-0.89, 1.95, 13.73], [-2.66, 4.15, 13.74], [-0.89, 5.95, 15.11], [-0.89, 1.55, 15.25], [-2.66, 1.56, 15.85], [-0.89, 3.43, 16.01], [-0.89, 4.97, 16.54], [-2.66, 5.29, 17.01], [-0.89, 0.85, 17.45], [-2.66, 1.16, 17.92], [-2.66, 2.71, 18.46], [-0.89, 4.58, 18.61], [-2.66, 4.58, 19.21], [-2.66, 0.19, 19.35], [-0.89, 1.99, 20.72], [-2.66, 4.18, 20.73], [-0.95, 6.03, 22.1], [-0.89, 1.61, 22.23], [-2.69, 1.64, 22.88], [-0.9, 3.49, 22.96], [-0.89, 5.02, 23.49], [-2.69, 5.32, 24.05], [-0.9, 0.99, 24.46], [-2.66, 1.31, 24.88], [-2.67, 2.81, 25.49], [-0.89, 4.69, 25.46], [-2.62, 4.78, 26.16], [-2.58, 0.29, 26.37], [-2.2, 4.31, 27.67], [-7.98, 1.88, 6.74], [-7.99, 5.88, 8.12], [-7.98, 1.48, 8.24], [-9.76, 1.51, 8.85], [-7.99, 3.38, 8.98], [-7.99, 4.91, 9.54], [-9.76, 5.21, 10.0], [-7.99, 0.82, 10.48], [-9.76, 1.13, 10.93], [-9.76, 2.66, 11.46], [-7.99, 4.53, 11.63], [-9.76, 4.57, 12.23], [-9.76, 0.15, 12.36], [-7.99, 1.95, 13.73], [-9.76, 4.15, 13.74], [-7.99, 5.95, 15.11], [-7.99, 1.55, 15.25], [-9.76, 1.56, 15.85], [-7.99, 3.43, 16.01], [-7.99, 4.97, 16.54], [-9.76, 5.29, 17.01], [-7.99, 0.85, 17.45], [-9.76, 1.16, 17.92], [-9.76, 2.71, 18.46], [-7.99, 4.58, 18.61], [-9.76, 4.58, 19.21], [-9.76, 0.19, 19.35], [-7.99, 1.99, 20.72], [-9.76, 4.18, 20.73], [-7.9, 6.02, 22.14], [-7.98, 1.62, 22.24], [-9.75, 1.61, 22.83], [-7.97, 3.49, 23.0], [-7.98, 5.02, 23.54], [-9.76, 5.34, 23.93], [-7.97, 0.96, 24.5], [-9.77, 1.28, 24.87], [-9.75, 2.8, 25.42], [-7.99, 4.68, 25.58], [-9.8, 4.72, 26.12], [-9.79, 0.29, 26.32], [-10.02, 4.27, 27.61], [-4.55, 2.79, 50.7], [-6.57, 2.79, 50.86], [-7.05, 4.35, 49.99], [-8.9, 4.35, 49.72], [-6.24, 4.35, 48.24], [-4.39, 4.35, 48.0], [-9.18, 2.79, 47.11], [-7.03, 2.79, 47.06], [-4.38, 2.79, 45.03], [-6.54, 2.78, 44.96], [-7.05, 4.35, 44.03], [-8.91, 4.36, 43.85], [-6.25, 4.36, 42.34], [-4.39, 4.35, 42.17], [-9.2, 2.78, 41.24], [-7.04, 2.79, 41.16], [-4.38, 2.79, 39.14], [-6.54, 2.78, 39.07], [-7.05, 4.35, 38.14], [-8.91, 4.36, 37.96], [-6.25, 4.36, 36.45], [-4.39, 4.35, 36.27], [-9.2, 2.78, 35.34], [-7.04, 2.79, 35.27], [-4.37, 2.79, 33.25], [-6.53, 2.78, 33.21], [-7.05, 4.35, 32.3], [-8.91, 4.35, 32.11], [-6.21, 4.36, 30.66], [-4.37, 4.35, 30.39], [-9.03, 2.77, 29.6], [-6.97, 2.83, 29.44], [-9.87, 2.79, 50.7], [-1.25, 2.79, 50.86], [-1.72, 4.35, 49.99], [-3.58, 4.35, 49.72], [-0.92, 4.35, 48.24], [-9.72, 4.35, 48.0], [-3.86, 2.79, 47.11], [-1.7, 2.79, 47.06], [-9.7, 2.79, 45.03], [-1.21, 2.78, 44.96], [-1.73, 4.35, 44.03], [-3.59, 4.36, 43.85], [-0.93, 4.36, 42.34], [-9.71, 4.35, 42.17], [-3.87, 2.78, 41.24], [-1.72, 2.79, 41.16], [-9.7, 2.79, 39.14], [-1.21, 2.78, 39.07], [-1.73, 4.35, 38.14], [-3.59, 4.36, 37.96], [-0.93, 4.36, 36.45], [-9.71, 4.35, 36.27], [-3.87, 2.78, 35.34], [-1.72, 2.79, 35.27], [-9.69, 2.79, 33.25], [-1.19, 2.78, 33.19], [-1.7, 4.35, 32.26], [-3.56, 4.35, 32.12], [-0.89, 4.34, 30.56], [-9.66, 4.35, 30.33], [-3.91, 2.78, 29.55], [-1.86, 2.82, 29.45], [-4.55, 5.91, 50.7], [-6.57, 5.91, 50.86], [-7.05, 1.22, 49.99], [-8.9, 1.23, 49.72], [-6.24, 1.23, 48.24], [-4.39, 1.23, 48.0], [-9.18, 5.91, 47.11], [-7.03, 5.91, 47.06], [-4.38, 5.91, 45.03], [-6.54, 5.91, 44.96], [-7.05, 1.22, 44.03], [-8.91, 1.23, 43.85], [-6.25, 1.23, 42.34], [-4.39, 1.22, 42.17], [-9.2, 5.91, 41.24], [-7.04, 5.92, 41.16], [-4.38, 5.91, 39.14], [-6.54, 5.91, 39.07], [-7.05, 1.22, 38.14], [-8.91, 1.23, 37.96], [-6.25, 1.23, 36.45], [-4.39, 1.22, 36.27], [-9.2, 5.91, 35.34], [-7.04, 5.92, 35.27], [-4.37, 5.91, 33.25], [-6.53, 5.92, 33.21], [-7.06, 1.23, 32.26], [-8.92, 1.22, 32.1], [-6.23, 1.22, 30.57], [-4.37, 1.22, 30.37], [-9.09, 5.92, 29.56], [-7.04, 5.88, 29.48], [-9.87, 5.91, 50.7], [-1.25, 5.91, 50.86], [-1.72, 1.22, 49.99], [-3.58, 1.23, 49.72], [-0.92, 1.23, 48.24], [-9.72, 1.23, 48.0], [-3.86, 5.91, 47.11], [-1.7, 5.91, 47.06], [-9.7, 5.91, 45.03], [-1.21, 5.91, 44.96], [-1.73, 1.22, 44.03], [-3.59, 1.23, 43.85], [-0.93, 1.23, 42.34], [-9.71, 1.22, 42.17], [-3.87, 5.91, 41.24], [-1.72, 5.92, 41.16], [-9.7, 5.91, 39.14], [-1.21, 5.91, 39.07], [-1.73, 1.22, 38.14], [-3.59, 1.23, 37.96], [-0.93, 1.23, 36.45], [-9.71, 1.22, 36.27], [-3.87, 5.91, 35.34], [-1.72, 5.92, 35.27], [-9.7, 5.91, 33.26], [-1.19, 5.92, 33.18], [-1.71, 1.23, 32.24], [-3.57, 1.22, 32.11], [-0.9, 1.24, 30.5], [-9.65, 1.22, 30.33], [-3.89, 5.91, 29.55], [-1.84, 5.89, 29.48]], "relaxed_positions_A": [[-4.43, 1.88, 6.74], [-4.44, 5.88, 8.12], [-4.43, 1.48, 8.24], [-6.21, 1.51, 8.85], [-4.44, 3.38, 8.98], [-4.44, 4.91, 9.54], [-6.21, 5.21, 10.0], [-4.44, 0.82, 10.48], [-6.21, 1.13, 10.93], [-6.21, 2.66, 11.46], [-4.44, 4.53, 11.63], [-6.21, 4.57, 12.23], [-6.21, 0.15, 12.36], [-4.44, 1.95, 13.73], [-6.21, 4.15, 13.74], [-4.44, 5.95, 15.11], [-4.44, 1.55, 15.25], [-6.21, 1.56, 15.85], [-4.44, 3.43, 16.01], [-4.44, 4.97, 16.54], [-6.21, 5.29, 17.01], [-4.44, 0.85, 17.45], [-6.21, 1.16, 17.92], [-6.21, 2.71, 18.46], [-4.44, 4.58, 18.61], [-6.21, 4.58, 19.21], [-6.21, 0.19, 19.35], [-4.44, 1.99, 20.72], [-6.21, 4.18, 20.73], [-4.46, 6.02, 22.17], [-4.44, 1.67, 22.25], [-6.2, 1.64, 22.89], [-4.44, 3.51, 23.02], [-4.44, 5.05, 23.55], [-6.2, 5.32, 24.12], [-4.44, 0.92, 24.54], [-6.22, 1.28, 24.92], [-6.21, 2.78, 25.52], [-4.44, 4.68, 25.75], [-6.24, 4.74, 26.18], [-6.26, 0.27, 26.42], [-6.47, 4.27, 27.77], [-0.88, 1.88, 6.74], [-0.89, 5.88, 8.12], [-0.89, 1.48, 8.24], [-2.66, 1.51, 8.85], [-0.89, 3.38, 8.98], [-0.89, 4.91, 9.54], [-2.66, 5.21, 10.0], [-0.89, 0.82, 10.48], [-2.67, 1.13, 10.93], [-2.66, 2.66, 11.46], [-0.89, 4.53, 11.63], [-2.66, 4.57, 12.23], [-2.66, 0.15, 12.36], [-0.89, 1.95, 13.73], [-2.66, 4.15, 13.74], [-0.89, 5.95, 15.11], [-0.89, 1.55, 15.25], [-2.66, 1.56, 15.85], [-0.89, 3.43, 16.01], [-0.89, 4.97, 16.54], [-2.66, 5.29, 17.01], [-0.89, 0.85, 17.45], [-2.66, 1.16, 17.92], [-2.66, 2.71, 18.46], [-0.89, 4.58, 18.61], [-2.66, 4.58, 19.21], [-2.66, 0.19, 19.35], [-0.89, 1.99, 20.72], [-2.66, 4.18, 20.73], [-0.94, 6.02, 22.1], [-0.89, 1.63, 22.24], [-2.69, 1.63, 22.87], [-0.9, 3.49, 22.96], [-0.89, 5.03, 23.5], [-2.68, 5.32, 24.07], [-0.89, 0.95, 24.44], [-2.66, 1.28, 24.9], [-2.66, 2.79, 25.49], [-0.88, 4.67, 25.48], [-2.62, 4.73, 26.15], [-2.59, 0.27, 26.38], [-2.2, 4.29, 27.68], [-7.98, 1.88, 6.74], [-7.99, 5.88, 8.12], [-7.98, 1.48, 8.24], [-9.76, 1.51, 8.85], [-7.99, 3.38, 8.98], [-7.99, 4.91, 9.54], [-9.76, 5.21, 10.0], [-7.99, 0.82, 10.48], [-9.76, 1.13, 10.93], [-9.76, 2.66, 11.46], [-7.99, 4.53, 11.63], [-9.76, 4.57, 12.23], [-9.76, 0.15, 12.36], [-7.99, 1.95, 13.73], [-9.76, 4.15, 13.74], [-7.99, 5.95, 15.11], [-7.99, 1.55, 15.25], [-9.76, 1.56, 15.85], [-7.99, 3.43, 16.01], [-7.99, 4.97, 16.54], [-9.76, 5.29, 17.01], [-7.99, 0.85, 17.45], [-9.76, 1.16, 17.92], [-9.76, 2.71, 18.46], [-7.99, 4.58, 18.61], [-9.76, 4.58, 19.21], [-9.76, 0.19, 19.35], [-7.99, 1.99, 20.72], [-9.76, 4.18, 20.73], [-7.91, 6.02, 22.14], [-7.98, 1.63, 22.24], [-9.75, 1.61, 22.82], [-7.97, 3.49, 23.0], [-7.99, 5.03, 23.53], [-9.76, 5.35, 23.95], [-7.98, 0.93, 24.48], [-9.76, 1.25, 24.9], [-9.76, 2.78, 25.45], [-8.0, 4.67, 25.59], [-9.8, 4.66, 26.14], [-9.79, 0.27, 26.32], [-10.01, 4.27, 27.65], [-4.54, 2.77, 50.71], [-6.57, 2.77, 50.87], [-7.04, 4.33, 49.99], [-8.89, 4.33, 49.72], [-6.24, 4.33, 48.24], [-4.39, 4.34, 48.0], [-9.17, 2.77, 47.11], [-7.02, 2.77, 47.06], [-4.37, 2.77, 45.04], [-6.53, 2.77, 44.96], [-7.05, 4.33, 44.03], [-8.91, 4.34, 43.86], [-6.24, 4.34, 42.35], [-4.38, 4.33, 42.17], [-9.19, 2.77, 41.24], [-7.03, 2.78, 41.17], [-4.37, 2.77, 39.15], [-6.53, 2.77, 39.07], [-7.05, 4.33, 38.14], [-8.91, 4.34, 37.96], [-6.24, 4.34, 36.45], [-4.38, 4.33, 36.28], [-9.19, 2.77, 35.35], [-7.03, 2.78, 35.27], [-4.37, 2.77, 33.25], [-6.53, 2.77, 33.19], [-7.05, 4.34, 32.29], [-8.91, 4.34, 32.09], [-6.21, 4.34, 30.65], [-4.38, 4.34, 30.38], [-9.03, 2.76, 29.6], [-6.97, 2.81, 29.43], [-9.87, 2.77, 50.71], [-1.24, 2.77, 50.87], [-1.72, 4.33, 49.99], [-3.57, 4.33, 49.72], [-0.91, 4.33, 48.24], [-9.71, 4.34, 48.0], [-3.85, 2.77, 47.11], [-1.69, 2.77, 47.06], [-9.69, 2.77, 45.04], [-1.2, 2.77, 44.96], [-1.72, 4.33, 44.03], [-3.58, 4.34, 43.86], [-0.92, 4.34, 42.35], [-9.71, 4.33, 42.17], [-3.87, 2.77, 41.24], [-1.71, 2.78, 41.17], [-9.69, 2.77, 39.15], [-1.2, 2.77, 39.07], [-1.72, 4.33, 38.14], [-3.58, 4.34, 37.96], [-0.92, 4.34, 36.45], [-9.71, 4.33, 36.28], [-3.87, 2.77, 35.35], [-1.71, 2.78, 35.27], [-9.69, 2.77, 33.26], [-1.19, 2.77, 33.17], [-1.69, 4.34, 32.25], [-3.55, 4.34, 32.1], [-0.89, 4.33, 30.54], [-9.68, 4.33, 30.32], [-3.93, 2.77, 29.53], [-1.87, 2.8, 29.44], [-4.54, 5.9, 50.71], [-6.57, 5.89, 50.87], [-7.04, 1.21, 49.99], [-8.89, 1.21, 49.72], [-6.24, 1.21, 48.24], [-4.39, 1.21, 48.0], [-9.17, 5.9, 47.11], [-7.02, 5.9, 47.06], [-4.37, 5.9, 45.04], [-6.53, 5.89, 44.96], [-7.05, 1.21, 44.03], [-8.91, 1.22, 43.86], [-6.24, 1.22, 42.35], [-4.38, 1.21, 42.17], [-9.19, 5.89, 41.24], [-7.03, 5.9, 41.17], [-4.37, 5.9, 39.15], [-6.53, 5.89, 39.07], [-7.05, 1.21, 38.14], [-8.91, 1.22, 37.96], [-6.24, 1.22, 36.45], [-4.38, 1.21, 36.28], [-9.19, 5.89, 35.35], [-7.03, 5.9, 35.27], [-4.37, 5.9, 33.25], [-6.53, 5.91, 33.2], [-7.05, 1.21, 32.25], [-8.91, 1.21, 32.08], [-6.23, 1.2, 30.55], [-4.37, 1.2, 30.36], [-9.07, 5.9, 29.56], [-7.01, 5.86, 29.43], [-9.87, 5.9, 50.71], [-1.24, 5.89, 50.87], [-1.72, 1.21, 49.99], [-3.57, 1.21, 49.72], [-0.91, 1.21, 48.24], [-9.71, 1.21, 48.0], [-3.85, 5.9, 47.11], [-1.69, 5.9, 47.06], [-9.69, 5.9, 45.04], [-1.2, 5.89, 44.96], [-1.72, 1.21, 44.03], [-3.58, 1.22, 43.86], [-0.92, 1.22, 42.35], [-9.71, 1.21, 42.17], [-3.87, 5.89, 41.24], [-1.71, 5.9, 41.17], [-9.69, 5.9, 39.15], [-1.2, 5.89, 39.07], [-1.72, 1.21, 38.14], [-3.58, 1.22, 37.96], [-0.92, 1.22, 36.45], [-9.71, 1.21, 36.28], [-3.87, 5.89, 35.35], [-1.71, 5.9, 35.27], [-9.69, 5.9, 33.26], [-1.19, 5.91, 33.17], [-1.71, 1.21, 32.23], [-3.57, 1.21, 32.09], [-0.9, 1.22, 30.47], [-9.66, 1.2, 30.32], [-3.9, 5.9, 29.53], [-1.85, 5.87, 29.44]], "largest_force_eV_per_A": 0.022}, "notes_on_the_results": {"warnings": ["The joined cell has next to no gap in r²SCAN, so the offsets depend on how the states there are filled."]}, "run_times": ["structure search with the learned potential PET-MAD and D3 (254 atoms): 506 s on 16 vCPUs (AMD EPYC).", "r²SCAN+rVV10 potentials and edges of a bulk crystal in our DFT code, 2 runs (8 to 14 atoms): 5 to 6 s each on 16 vCPUs (AMD EPYC).", "HSE06 band edges of a bulk crystal in our DFT code, 2 runs (8 to 14 atoms): 9 to 11 s each on 16 vCPUs (AMD EPYC).", "r²SCAN+rVV10 relaxation of a slab in our DFT code, 3 runs (126 to 254 atoms): 82 to 1,247 s each on 16 vCPUs (AMD EPYC).", "r²SCAN+rVV10 single point of a slab in our DFT code, 3 runs (126 to 254 atoms): 52 to 415 s each on 16 vCPUs (AMD EPYC)."]}